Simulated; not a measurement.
{"property": "ideal tensile strength", "host": "ZrN", "host_structure": "rock-salt", "load": "tension along [1 1 0]", "series": ["Ideal strengths of rock-salt ZrN", "The ideal strength of rock-salt crystals in tension along [1 1 0]"], "definition": "The crystal is stretched along [1 1 0], which is z, with its atoms and the other five stresses relaxed. The x axis is along [0 0 1]. The ideal strength is the first peak of the true stress against the engineering strain, along a path that keeps the cell's periodicity and the symmetry that the load leaves. It is an upper bound for a crystal with no defects, and real ones usually fail far below it.", "method": "r²SCAN, PBEsol and RPBE each relaxed the crystal and followed its own path, in VASP 6.6.1 (a patched build), in a cell of 2 atoms with 5,832 k-points and Methfessel–Paxton smearing of 0.2 eV. All values are from plane waves to 600 eV and the PAW datasets Zr_sv_GW and N_GW_new. Stresses were corrected for the basis's Pulay stress. An optimiser of ours relaxed whatever the load's symmetry leaves free, until what was left should change the stress by about 1% or 0.02 GPa, though a point, even the peak, can be some 6% high where the crystal is about to give way. The highest point was then nudged, within that symmetry, and relaxed again more tightly. A fall of under 2% or 0.12 GPa isn't counted as a peak. The peak is the highest calculated point, so its strain can be off by half a step, and its stress can be about 2% low. The runs had no spin, and at the highest stress a start from parallel moments found no lower state. r²SCAN's path was tested near its highest stress, and further back if it was unstable there. The test took the phonons by finite displacements (Phonopy), at the 16 wavevectors of a supercell of 32 atoms with 216 k-points, and long waves in every direction from the elastic constants under that stress. It misses instabilities at other wavevectors, and any that has healed by that strain. Wavevectors are in the conventional cell's reciprocal vectors. There is no spin–orbit coupling, zero-point motion or temperature.", "known_errors": "On the cases calculated so far, the main method missed its check against published measurements, most of them taken from abstracts or at second hand: the limit in tension should be at least the strength of the best whiskers, nanowires and sheets, and was 2.4 times that at the median of 31 axes. But it was over 10% below in 5, mostly fcc metals along [1 1 0], whose measurements are themselves doubtful. Over all, the order was right in 84% of the pairs whose measurements differ by over 30%. In a sample of cases, a finer k-mesh with less smearing moved most peaks by under 1%, but several metals' by up to 7%. Where a curve pauses, the mesh can also decide whether that pause counts as the first peak, and so change the value severalfold. Single points in a second code, our DFT code, on the same structures gave most peak stresses within 2%, and all over 1 GPa within 6%. A metal's first slope is less certain than its peak. ", "peak_stress_GPa": {"r2SCAN": 45.8, "PBEsol": 49.4, "RPBE": 40.5}, "agreement": "The methods span 8.9 GPa, or 20% of their mean size.", "strain_at_the_peak_percent": {"r2SCAN": 37.5, "PBEsol": 37.5, "RPBE": 30.0}, "how_the_path_ends": {"r2SCAN, PBEsol and RPBE": "The stress passes through a smooth peak."}, "earlier_instability": "In r²SCAN the path becomes unstable at about 20.7% strain and 43.1 GPa, which is 94% of its highest stress, by a soft phonon at q = (0.5, -0.5, 0). Beyond that the crystal would leave this path. It may fail there, or turn into a less symmetric form that carries more, which wasn't followed.", "peak_stress_over_modulus_under_this_load_r2SCAN": 0.128, "unstrained_crystal": {"space_group": "Fm-3m (225)", "conventional_cell_to_which_the_indices_refer": {"r2SCAN": {"a_ang": 4.586}, "PBEsol": {"a_ang": 4.553}, "RPBE": {"a_ang": 4.619}}, "modulus_under_this_load_from_the_elastic_constants_r2SCAN_GPa": 357, "the_same_from_a_parabola_through_the_path's_first_three_points_r2SCAN_GPa": 358, "structure_r2SCAN": {"cell_ang": [[2.293, -1.621, 1.621], [2.293, 1.621, 1.621], [0.0, 0.0, 3.243]], "atoms_ang": ["Zr 0.000 0.000 0.000", "N 2.293 0.000 3.243"]}}, "path_r2SCAN": {"columns": ["strain_percent", "stress_GPa", "energy_meV_per_atom", "volume_change_percent", "strain_along_x_percent", "strain_along_y_percent", "the_Zr–N_bond_that_stretches_most_ang"], "rows": ["0.0 | 0.0 | 0.0 | 0.0 | 0.0 | 0.0 | 2.293", "1.0 | 3.52 | 1.3 | 0.5 | -0.1 | -0.4 | 2.3", "2.5 | 8.59 | 8.1 | 1.1 | -0.3 | -1.0 | 2.311", "5.0 | 16.4 | 31.2 | 2.3 | -0.7 | -1.9 | 2.33", "7.5 | 23.2 | 67.4 | 3.5 | -1.1 | -2.6 | 2.352", "10.0 | 29.4 | 114.9 | 4.8 | -1.6 | -3.2 | 2.376", "12.5 | 34.3 | 171.9 | 6.2 | -2.0 | -3.6 | 2.402", "15.0 | 37.9 | 235.6 | 7.5 | -2.6 | -4.0 | 2.429", "17.5 | 40.8 | 304.7 | 8.8 | -3.1 | -4.4 | 2.456", "20.0 | 42.9 | 377.5 | 10.3 | -3.5 | -4.8 | 2.484", "22.5 | 43.6 | 451.9 | 11.5 | -4.0 | -5.2 | 2.512", "25.0 | 44.1 | 526.6 | 12.7 | -4.4 | -5.6 | 2.539", "27.5 | 44.8 | 601.8 | 14.1 | -4.8 | -6.0 | 2.568", "30.0 | 45.1 | 677.4 | 15.8 | -5.2 | -6.0 | 2.601", "32.5 | 45.5 | 753.4 | 17.7 | -5.5 | -5.9 | 2.635", "35.0 | 45.7 | 829.7 | 19.8 | -5.9 | -5.7 | 2.67", "37.5 | 45.8 | 906.1 | 21.8 | -6.2 | -5.5 | 2.705", "40.0 | 45.6 | 982.3 | 24.0 | -6.5 | -5.3 | 2.741", "42.5 | 45.0 | 1057.9 | 26.2 | -6.8 | -5.0 | 2.777", "45.0 | 44.1 | 1132.2 | 28.5 | -7.1 | -4.6 | 2.814"]}, "tests_of_stability_r2SCAN": {"columns": ["strain_percent", "lowest_phonon", "stiffness_of_the_softest_long_wave_GPa"], "rows": ["15.0 | 2.24 THz at q = (0.5, -0.5, 0) | 56.2", "20.0 | 0.93 THz at q = (0.5, -0.5, 0) | 18.9", "22.5 | 1.50i THz at q = (0.5, -0.5, 0) | 8.8", "25.0 | 2.54i THz at q = (0.5, -0.5, 0) | 1.6"]}, "path_PBEsol_strain_percent_and_stress_GPa": "0.0 0.01; 1.0 3.52; 2.5 8.58; 5.0 16.4; 7.5 23.4; 10.0 29.9; 12.5 35.1; 15.0 39.2; 17.5 42.6; 20.0 45.1; 22.5 46.5; 25.0 47.2; 27.5 48.0; 30.0 48.8; 32.5 49.3; 35.0 49.4; 37.5 49.4; 40.0 48.9; 42.5 48.1", "path_RPBE_strain_percent_and_stress_GPa": "0.0 0.0; 1.0 3.2; 2.5 7.78; 5.0 14.8; 7.5 20.9; 10.0 26.4; 12.5 30.7; 15.0 34.0; 17.5 36.7; 20.0 38.6; 22.5 39.4; 25.0 39.8; 27.5 40.3; 30.0 40.5; 32.5 40.4; 35.0 40.3; 37.5 40.2; 40.0 39.7; 42.5 38.9", "at_the_highest_stress_r2SCAN": {"space_group": "Immm (71)", "stresses_xx_yy_zz_yz_xz_xy_GPa_tension_positive": [0.03, 0.0, 45.8, 0.0, 0.0, 0.0], "bonds_in_the_cell_with_their_lengths_unstrained_and_here_ang": ["4 Zr–N: 2.29 to 2.70", "2 Zr–N: 2.29 to 2.15"], "structure": {"cell_ang": [[2.151, -1.532, 2.229], [2.151, 1.532, 2.229], [0.0, 0.0, 4.459]], "atoms_ang": ["Zr 0.000 0.000 0.000", "N 2.151 0.000 4.459"]}}, "run_times": ["r²SCAN relaxation of the crystal, in VASP (2 atoms): 193 s on 16 vCPUs (AMD EPYC).", "r²SCAN relaxations along the path, in VASP (2 atoms): 1,162 s on 16 vCPUs (AMD EPYC).", "r²SCAN single point at the peak, and a trial of moments, in VASP (2 atoms): 314 s on 16 vCPUs (AMD EPYC).", "r²SCAN phonons and stiffness of the unstrained crystal, in VASP (32 atoms): 1,596 s on 32 vCPUs (AMD EPYC).", "r²SCAN phonons and stiffness of the strained crystal, in VASP, 4 runs (32 atoms): 3,210 to 4,897 s each on 32 vCPUs (AMD EPYC).", "PBEsol relaxation of the crystal, in VASP (2 atoms): 30 s on 16 vCPUs (AMD EPYC).", "PBEsol relaxations along the path, in VASP (2 atoms): 679 s on 16 vCPUs (Intel Xeon).", "RPBE relaxation of the crystal, in VASP (2 atoms): 33 s on 16 vCPUs (AMD EPYC).", "RPBE relaxations along the path, in VASP (2 atoms): 772 s on 16 vCPUs (AMD EPYC)."]}